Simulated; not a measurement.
{"reaction": "Rh(C2H4)2(acac) + SiH2Cl2 → RhH(SiHCl2)(C2H4)2(acac)", "what": "Oxidative addition in the gas: the metal inserts into the Si–H bond of SiH2Cl2.", "abbreviations": {"acac": "acetylacetonate, C5H7O2"}, "about": "One reaction of two uncharged molecules in the gas. The first is a precursor for atomic layer or chemical vapour deposition, a fragment of one or the product of its earlier exchanges, and the other a co-reactant, etchant, by-product or radical that it may meet. Such reactions run where doses overlap, and are only analogues of those on a surface. The reaction was listed by rule, so the same pair may react faster in another way, and its molecules may never have been made. Each is taken as a monomer, though some, such as BH3 and many of Al's, dimerise. Formulas show which atoms are joined, and no multiple bonds.", "method": {"program": "PySCF 2.15.1, in Gaussian basis sets with density fitting. Elements beyond Kr have scalar-relativistic core potentials, and lighter ones no relativity.", "search": "The learned potential OrbMol-v2 searched each molecule's shapes, conformers and spins. It sought the path from random guesses with the bonds half made, and by drawing the free molecules together, and followed each saddle down on both sides. Isomers of one complex are taken to interconvert freely.", "structures": "The lowest few forms of each molecule and the lowest path's saddles were relaxed in ωB97X-D3(BJ), in def2-TZVP with def2-SVP on C and H. So were that path's intermediates, and the reactants' complex and the deepest one where the potential binds them by over 34 kJ/mol, in one whole spin. That functional also gave the harmonic vibrations (by finite differences), the dipoles, the Mayer bond orders and the Hirshfeld charges, whose free atoms are spherical, spin-restricted Hartree–Fock ones.", "energies": "Single points on those structures in def2-TZVPD, with no counterpoise correction. ωB97M-V is the main method, and each molecule has the spin that is lowest in it. Open shells are unrestricted, and so is a singlet saddle, pair's complex or molecule with a partly filled d shell, where ωB97X-D3(BJ) finds that lower. Those states were tested for stability only in that functional, from which the others start. The d⁰ molecules of Cr, Ru and Os were tested too, unless a doubt says otherwise, but are taken as open shells only where all four functionals prefer that by 8 kJ/mol or more, since exact exchange favours it. Other singlet molecules are restricted and untested. r²SCAN has no exact exchange, and usually puts barriers too low. Spin–orbit coupling is left out, but for the levels of free O, OH and halogen atoms, which are from separate first-order PBE0 runs in our DFT code.", "thermal_terms": "Ideal gases at 1 bar, of rigid rotors with unscaled harmonic vibrations, each in one conformer. The entropy of modes under about 100 cm⁻¹ is damped by Grimme's formula. All the methods share these terms.", "rates": "Transition-state theory from the free reactants over each saddle, with Eckart's tunnelling. That is in series with their meeting, as hard spheres 5 Å across, and with the products' parting, by detailed balance with such a meeting (or for a single product, with its falling apart at kT/h). They're forward rates, in the limit of high pressure, with any complex in a steady state. An error of 10 kJ/mol changes one eightfold at 300 °C. The shared entropies' error can be tenfold too, and isn't in the spread."}, "known_errors": ["Against measurements on small molecules, ωB97M-V missed three of our five marks. Its reaction enthalpies are off by 7 kJ/mol on average (8%) in 27 cases with no transition metal, which passed, and by 20 (24%) in 14 with one, which missed. Its 16 rates of abstraction are off threefold on average, which passed. Its 12 other rates are off twentyfold, and their changes between like cases by 106%, which missed. The worst are its only two of transition metals: Ti(NMe2)4 with NH3 is ten million times too slow, for no known reason, and Fe(CO)4 with H2, which changes spin, 20,000 times too fast. Its 20 activation energies are off by 7 kJ/mol (42%), which missed. In that order CCSD(T), which lacks that Ti case, is off by 6%, 16%, elevenfold, eightfold and 21%. Four more cases have no calculated rate. Nearly all the rates are of silanes and germanes, and none is of Mo, W, Ru, Rh or Ir, nor of an exchange between centres, a silylation, an addition to an oxo or a transfer of O.", "In 47 random cases with a rate, most of them small, a separate search from other random starts gave one over ten times higher in 1 (2%), by 300,000 times, and over ten times lower in 2.", "DFT refines only the potential's lowest saddle for a stage, unless that fails. "], "molecules": {"Rh(C2H4)2(acac)": {"spin": "singlet", "charges_e": ["Rh +0.36"], "dipole_D": 1.29, "symmetry_number": 2}, "SiH2Cl2": {"spin": "singlet", "reacting_bonds": ["Si–H 1.47 Å, order 0.94"], "charges_e": ["Si +0.35"], "dipole_D": 1.23, "symmetry_number": 2}, "RhH(SiHCl2)(C2H4)2(acac)": {"spin": "singlet", "reacting_bonds": ["Rh–Si 2.27 Å, order 0.97", "Rh–H 1.53 Å, order 0.81"], "charges_e": ["Rh +0.33"], "dipole_D": 5.21, "symmetry_number": 1}}, "the_parted_bond_in_the_product": "Si–H 2.47 Å, order 0.06", "reaction_enthalpy_at_298_K_kJ_mol": {"ωB97M-V": -33.2, "PW6B95-D3(BJ)": -22.8, "PBE0-D3(BJ)": -29.5, "r²SCAN-D4": -38.3, "range": "15.5 kJ/mol, 50% of their mean size", "signs": "agree"}, "of_which_zero_point_kJ_mol": 4.9, "reaction_entropy_at_298_K_J_mol_K": -164.9, "ωB97M-V_reaction_free_energy_at_1_bar_kJ_mol": {"100 °C": 29.0, "200 °C": 46.2, "300 °C": 63.3, "400 °C": 80.3}, "paths": [{"whole_spin": "singlet", "tries": 248, "path": "The lowest found. A lower one may exist.", "stages": [{"imaginary_mode_cm-1": "69i", "enthalpy_over_the_free_reactants_at_298_K_kJ_mol": {"ωB97M-V": 8.7, "PW6B95-D3(BJ)": 8.7, "PBE0-D3(BJ)": 4.1, "r²SCAN-D4": 2.4, "range": "6.3 kJ/mol, of values near zero", "signs": "agree"}, "of_which_zero_point_kJ_mol": 4.9, "entropy_at_298_K_J_mol_K": -178.5, "parting": ["Si–H 1.51 Å, order 0.72"], "forming": ["Rh–Si 2.69 Å, order 0.32", "Rh–H 1.90 Å, order 0.24"], "charge_on_the_first_reactants_atoms_e": 0.09, "structure_Å": "Rh 0.00 0.00 0.00; C 1.22 -0.53 -1.61; H 2.25 -0.38 -1.28; H 0.97 -0.06 -2.56; C 0.51 -1.67 -1.14; H -0.32 -2.07 -1.73; H 1.04 -2.41 -0.53; C -1.33 0.74 -1.52; H -1.05 0.36 -2.50; H -1.31 1.83 -1.39; C -2.05 -0.06 -0.65; H -2.33 -1.08 -0.92; H -2.64 0.39 0.16; C 0.25 3.86 2.15; H -0.82 3.94 2.41; H 0.86 4.17 3.01; H 0.43 4.53 1.31; C 0.54 2.44 1.72; O -0.18 1.99 0.79; C 1.59 1.73 2.36; H 2.10 2.26 3.17; C 2.09 0.47 2.04; C 3.27 -0.08 2.81; H 4.06 -0.38 2.11; H 2.94 -0.98 3.35; H 3.67 0.64 3.54; O 1.67 -0.32 1.12; Cl -2.54 -2.52 1.80; Si -0.67 -1.69 1.99; H -0.88 -0.22 1.67; H 0.29 -2.66 1.48; Cl -0.23 -1.51 3.99"}]}], "rates": {"°C": [100, 200, 300, 400], "log10_rate_constant_cm3_per_molecule_and_s": {"ωB97M-V": [-17.1, -16.7, -16.5, -16.3], "PW6B95-D3(BJ)": [-17.1, -16.7, -16.5, -16.3], "PBE0-D3(BJ)": [-16.4, -16.2, -16.1, -16.0], "r²SCAN-D4": [-16.2, -16.0, -15.9, -15.8], "range": [0.9, 0.7, 0.6, 0.5]}, "ωB97M-V_log10_chance_per_collision": [-7.5, -7.2, -7.0, -6.9], "ωB97M-V_limited_at_300_°C_by": "a saddle", "ωB97M-V_tunnelling_factor_at_the_highest_saddle": [1.0, 1.0, 1.0, 1.0]}, "doubts": ["A single product has to lose its energy in collisions, so at a reactor's low pressure the rate can be far lower, or the product may fall apart in another way.", "Some of these results are doubtful; see the notes after them."], "notes_on_the_results": {"doubts": ["In ωB97X-D3(BJ) RhH(SiHCl2)(C2H4)2(acac) has a singlet form at least 71 kJ/mol lower, in which a new C–H bond has formed and a ligand has left the Rh, so it may not last."]}, "run_times": ["search over shapes, conformers and spins, with the learned potential OrbMol-v2, 2 runs (27 to 32 atoms): 146 to 323 s each on 16 vCPUs (AMD EPYC).", "ωB97X-D3(BJ) relaxations and vibrations, and single points in four functionals, in PySCF (27 atoms): 2,553 s on 16 vCPUs (Intel Xeon).", "search over shapes, conformers and spins, with the learned potential OrbMol-v2 (5 atoms): 13 s on 4 vCPUs (Intel Xeon).", "ωB97X-D3(BJ) relaxations and vibrations, and single points in four functionals, in PySCF (5 atoms): 66 s on 4 vCPUs (AMD EPYC).", "ωB97X-D3(BJ) relaxations and vibrations, and single points in four functionals, in PySCF (32 atoms): 6,452 s on 32 vCPUs (Intel Xeon).", "search for a reaction's path, with the learned potential OrbMol-v2, 2 runs (32 atoms): 1,800 to 2,725 s each on 16 vCPUs (AMD EPYC).", "ωB97X-D3(BJ) saddle search and vibrations, and single points in four functionals, in PySCF (32 atoms): 3,504 s on 32 vCPUs (AMD EPYC)."]}